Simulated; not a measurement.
{"material": "I4₁md TaAs(103) on Pnma Sr₂Ge(001)", "family": "metals on semiconductors and insulators", "design": {"substrate": "Sr2Ge", "film": "TaAs", "fit": 1}, "method": "One abrupt interface between two stoichiometric slabs in vacuum, at 0 K, with the film strained to the substrate. Indices are on the axes of each space group's standard setting. Each crystal was relaxed beforehand in r²SCAN+rVV10 in VASP. The learned potential PET-MAD ranked its faces and endings, and with D3 chose the arrangement, and but for magnetic metals and some other magnets set the film's thinning and inner displacements and each slab's far face, which DFT holds as they are. r²SCAN+rVV10 in our DFT code (PAW, 480 eV, dipole correction) relaxed up to 6 Å on each side of the interface, and the same atoms of each slab alone, for up to three pairs of endings. The values are those of the pair with the highest work of separation less the cost of its two cuts, which is the potential's less what the bare slabs gain in DFT. Band edges are those of the unstrained bulk crystals in HSE06, plus any spin–orbit shift from r²SCAN in VASP, lined up by the atoms' potentials in each slab's middle, and followed to the interface along any field there.", "check_against_measurements": {"summary": "The barriers were compared with published measurements on 249 pairs, whatever face was measured and with a pair's two barriers related by its measured gap, and were 0.45 eV off for electrons and 0.53 for holes (root mean square), with the largest misses on wide gaps. Their differences between two substrates under one metal beat predicting none, though for electrons only narrowly without the gaps of over 5 eV, but those between two metals on one substrate didn't: they were 0.44 eV off against 0.38, though 70% of those measured at 0.2 eV or more had the right sign. The works were compared with those of 62 pairs, mostly from liquid drops on ceramics or glass and then raised by 28% (the median by which the solid metals' calculated surface energies exceed their liquids' measured surface tensions), and were 0.76 J/m² too high on average, most of all on nitrides, SiC and diamond, and their differences were worse than predicting none (1.04 against 0.54 J/m²). The dipole is unchecked. Where two metals' barriers were calculated to differ by 0.65 eV or more, the measured difference was typically a third of that, so a ranking of metals is the calculation's, and may not hold in real contacts. The 25 electron barriers that were calculated at 0.6 eV or less, with 1.5 eV or more for holes, were 0.5 eV too low on average. About a fifth of the library was added after this comparison: most of its magnets, ordered alloys and semimetals, every crystal of over 24 atoms, and those with Pr, Nd or a noble gas. Eleven electron barriers with those metals, seven of them Cr's, were then 0.77 eV off, or 0.43 without Cr on BN, which was 2.2 eV too low. Three more were stopped unfinished.", "properties": {"electron barrier": {"bar": "missed, with an error in a change of substrate of 0.63 eV, against a bar of 0.40 and 1.31 for predicting no change", "least_change_taken_as_resolved": "0.65 eV"}, "hole barrier": {"bar": "missed, with an error in a change of substrate of 0.80 eV, against a bar of 0.40 and 1.71 for predicting no change", "least_change_taken_as_resolved": "0.8 eV"}}, "failed": {"a barrier's change between two metals on one substrate": "an error of 0.44 eV, against a bar of 0.40 and 0.38 for predicting no change", "work of separation": "an error in a change of 1.04 J/m², against a bar of 0.45 and 0.54 for predicting no change"}}, "known_limit": "Against measurements of liquid metals on crystals with a gap, this method's works of separation did worse than predicting no change. They are those of ideal, clean faces, and can be many times the measured ones, above all on diamond, SiC and nitrides.", "warnings": ["Nothing tests how far the two crystals would react in time, or whether this interface could be grown. Other faces, endings or oxygen contents can give very different values."], "caution": "Some of these results are doubtful; see the notes after them.", "substrate": {"formula": "Sr2Ge", "space_group": "Pnma", "lattice_lengths_A": [8.11, 5.14, 9.569], "face": "(001)", "cells_in_the_ending": 1, "outer_planes_before_relaxing": "Sr, SrGe at 0.8 Å, SrGe at 2.5 Å", "on_the_relaxed_bare_face": "each element's outermost atom lies at a depth of 0.0 Å for Sr and 0.8 Å for Ge", "hse06_gap_eV": 0.78, "r2scan_rvv10_gap_without_spin_orbit_coupling_eV": 0.64, "spin_orbit_coupling_included": true, "bare_ionisation_energy_eV": 2.67, "bare_electron_affinity_eV": 1.89}, "film": {"formula": "TaAs", "space_group": "I4_1md", "lattice_lengths_A": [3.437, 3.437, 11.67], "face": "(103)", "cells_in_the_ending": 1, "outer_planes_before_relaxing": "As, TaAs at 0.6 Å, Ta at 1.3 Å, As at 2.6 Å", "on_the_relaxed_bare_face": "each element's outermost atom lies at a depth of 0.0 Å for As and 0.8 Å for Ta", "note": "The lattice lengths are the unstrained crystal's, and the bare levels the strained film's.", "bare_work_function_eV": 4.88}, "fit": "3 cells of TaAs(103) on 2 of Sr₂Ge(001), with [33-1] along [1-10], in 83.4 Å² and 120 atoms; the film is strained by +4.2% and −0.3% in the plane and −0.9% along its normal", "values": {"electron_barrier_eV": 0.5, "hole_barrier_eV": 0.28, "work_of_separation_J_per_m2": 1.57, "shortest_distance_across_A": 2.55, "interface_dipole_eV": 2.49}, "standard_errors": {}, "definitions": {"electron_barrier_eV": "The substrate's conduction edge less the Fermi level.", "hole_barrier_eV": "The Fermi level less the substrate's valence edge.", "work_of_separation_J_per_m2": "The energy to part the interface into two relaxed slabs, with the film still strained.", "shortest_distance_across_A": "The shortest distance between an atom of the substrate and one of the film.", "interface_dipole_eV": "How far joining raises the film's levels against the substrate's, from where a common vacuum level puts them."}, "search": ["the learned potential PET-MAD, with D3's dispersion, relaxed 32 placings, and has a work of separation of 1.78 J/m² for this one", "Sr₂Ge ends, before relaxing and in one cell of its face, in Sr, SrGe at 0.8 Å, SrGe at 2.5 Å", "TaAs ends, before relaxing and in one cell of its face, in As, TaAs at 0.6 Å, Ta at 1.3 Å, As at 2.6 Å"], "other_endings": [], "bonding": "shortest distance across 2.55 Å (As–Ge, the film's atom first); contacts within 1.17 times their covalent radii and 0.7 Å of both atoms' shortest: As–Ge 1.2 per nm² at 2.55 Å, Ta–Ge 3.6 per nm² at 2.86–3.05 Å, As–Sr 14.4 per nm² at 2.92–3.53 Å, Ta–Sr 6.0 per nm² at 3.27–3.61 Å", "structure": {"cell_A": [[5.14, 8.11, 0.0], [-5.14, 8.11, 0.0], [0.0, 0.0, 48.0]], "symbols": "Sr Ge Sr Sr Ge Sr Sr Ge Sr Sr Ge Sr Sr Ge Sr Sr Ge Sr Sr Ge Sr Sr Ge Sr Sr Ge Sr Sr Ge Sr Sr Ge Sr Sr Ge Sr Sr Ge Sr Sr Ge Sr Sr Ge Sr Sr Ge Sr Sr Ge Sr Sr Ge Sr Sr Ge Sr Sr Ge Sr Ta Ta As As Ta Ta As As Ta Ta As As Ta Ta As As Ta Ta As As Ta Ta As As Ta Ta As As Ta Ta As As Ta Ta As As Ta Ta As As Ta Ta As As Ta Ta As As Ta Ta As As Ta Ta As As Ta Ta As As", "substrate_atoms": 60, "positions_from_the_learned_potential_A": [[-1.28, 11.79, 6.56], [1.28, 2.04, 7.35], [1.28, 7.03, 7.2], [-1.29, 9.22, 8.96], [-1.29, 14.14, 8.99], [1.28, 3.96, 9.8], [1.29, 7.96, 11.24], [-1.29, 10.17, 11.95], [-1.29, 13.4, 12.17], [1.29, 2.82, 13.67], [1.29, 6.05, 13.89], [-1.29, 8.26, 14.6], [-1.29, 12.32, 16.03], [-3.86, 10.11, 16.73], [1.29, 6.88, 16.95], [-1.29, 9.34, 18.46], [3.86, 6.11, 18.68], [1.29, 3.9, 19.38], [1.29, 7.96, 20.81], [-1.29, 10.17, 21.52], [-1.29, 13.4, 21.74], [1.29, 2.82, 23.24], [1.29, 6.05, 23.46], [-1.28, 8.24, 24.29], [-1.27, 12.19, 25.55], [-3.83, 10.02, 26.18], [1.38, 6.94, 26.78], [-1.28, 9.3, 28.28], [-1.27, 13.67, 28.63], [0.94, 3.91, 28.55], [-1.28, 3.68, 6.56], [1.28, 10.15, 7.35], [-3.86, 7.03, 7.2], [3.85, 9.22, 8.96], [-1.29, 6.03, 8.99], [1.28, 12.07, 9.8], [-3.86, 7.96, 11.24], [-1.29, 2.06, 11.95], [-1.29, 5.29, 12.17], [1.29, 10.93, 13.67], [1.29, 14.16, 13.89], [3.86, 8.26, 14.6], [-1.29, 4.21, 16.03], [1.29, 10.11, 16.73], [-3.86, 6.88, 16.95], [3.86, 9.34, 18.46], [-1.29, 6.11, 18.68], [1.29, 12.01, 19.38], [-3.86, 7.96, 20.81], [-1.29, 2.06, 21.52], [-1.29, 5.29, 21.74], [1.29, 10.93, 23.24], [1.29, 14.16, 23.46], [3.85, 8.24, 24.12], [-1.27, 4.25, 25.33], [1.27, 9.99, 26.17], [-3.94, 6.96, 26.8], [3.86, 9.34, 28.01], [-1.28, 5.91, 27.93], [1.65, 12.01, 28.53], [0.45, 7.77, 41.09], [0.45, 4.03, 40.86], [-1.26, 9.69, 41.44], [-1.26, 5.91, 40.64], [0.45, 9.93, 39.3], [0.45, 6.49, 38.58], [0.45, 3.77, 38.42], [-1.26, 8.43, 37.91], [-1.27, 4.24, 36.55], [0.45, 8.84, 35.97], [0.45, 6.16, 35.93], [0.45, 2.64, 35.35], [-1.27, 6.61, 34.02], [-1.27, 3.07, 33.34], [0.46, 8.52, 33.42], [0.42, 5.02, 32.79], [-1.26, 8.88, 31.55], [-1.27, 5.57, 30.85], [-1.27, 2.84, 30.69], [0.52, 7.37, 30.15], [3.88, 7.77, 41.09], [-1.26, 12.14, 40.86], [2.16, 9.69, 41.44], [2.16, 5.91, 40.64], [3.88, 9.93, 39.3], [3.88, 6.49, 38.58], [-1.27, 11.88, 38.42], [2.16, 8.43, 37.91], [2.16, 4.24, 36.55], [3.88, 8.84, 35.97], [3.87, 6.16, 35.93], [-1.26, 10.75, 35.35], [2.17, 6.6, 34.02], [-2.99, 11.19, 33.41], [3.88, 8.53, 33.39], [-1.26, 13.11, 32.88], [2.13, 9.03, 31.49], [2.23, 5.55, 31.01], [-2.87, 10.86, 30.85], [3.88, 7.43, 30.32], [-2.98, 7.77, 41.09], [2.16, 12.14, 40.86], [0.45, 1.58, 41.44], [0.45, 14.02, 40.64], [-2.98, 9.93, 39.3], [-2.98, 6.49, 38.58], [2.16, 11.88, 38.42], [-4.69, 8.43, 37.91], [0.45, 12.35, 36.55], [-2.98, 8.84, 35.97], [-2.98, 6.16, 35.93], [2.16, 10.75, 35.35], [0.45, 14.71, 34.02], [0.46, 11.19, 33.41], [-2.99, 8.52, 33.41], [-2.95, 5.02, 32.79], [0.48, 0.91, 31.49], [0.38, 13.66, 31.01], [0.34, 10.86, 30.85], [-3.05, 7.36, 30.15]], "relaxed_positions_A": [[-1.28, 11.79, 6.56], [1.28, 2.04, 7.35], [1.28, 7.03, 7.2], [-1.29, 9.22, 8.96], [-1.29, 14.14, 8.99], [1.28, 3.96, 9.8], [1.29, 7.96, 11.24], [-1.29, 10.17, 11.95], [-1.29, 13.4, 12.17], [1.29, 2.82, 13.67], [1.29, 6.05, 13.89], [-1.29, 8.26, 14.6], [-1.29, 12.32, 16.03], [-3.86, 10.11, 16.73], [1.29, 6.88, 16.95], [-1.29, 9.34, 18.46], [3.86, 6.11, 18.68], [1.29, 3.9, 19.38], [1.29, 7.96, 20.81], [-1.29, 10.17, 21.52], [-1.29, 13.4, 21.74], [1.29, 2.82, 23.24], [1.29, 6.05, 23.46], [-1.28, 8.23, 24.29], [-1.28, 12.18, 25.55], [-3.81, 10.01, 26.19], [1.42, 6.94, 26.8], [-1.27, 9.36, 28.28], [-1.27, 13.57, 28.7], [0.88, 3.87, 28.55], [-1.28, 3.68, 6.56], [1.28, 10.15, 7.35], [-3.86, 7.03, 7.2], [3.85, 9.22, 8.96], [-1.29, 6.03, 8.99], [1.28, 12.07, 9.8], [-3.86, 7.96, 11.24], [-1.29, 2.06, 11.95], [-1.29, 5.29, 12.17], [1.29, 10.93, 13.67], [1.29, 14.16, 13.89], [3.86, 8.26, 14.6], [-1.29, 4.21, 16.03], [1.29, 10.11, 16.73], [-3.86, 6.88, 16.95], [3.86, 9.34, 18.46], [-1.29, 6.11, 18.68], [1.29, 12.01, 19.38], [-3.86, 7.96, 20.81], [-1.29, 2.06, 21.52], [-1.29, 5.29, 21.74], [1.29, 10.93, 23.24], [1.29, 14.16, 23.46], [3.86, 8.24, 24.09], [-1.28, 4.29, 25.32], [1.26, 10.01, 26.19], [-3.97, 6.95, 26.81], [3.86, 9.32, 27.98], [-1.28, 5.96, 27.89], [1.71, 11.98, 28.55], [0.44, 7.78, 41.14], [0.44, 4.05, 40.9], [-1.27, 9.7, 41.48], [-1.27, 5.93, 40.68], [0.44, 9.95, 39.34], [0.44, 6.51, 38.62], [0.44, 3.79, 38.46], [-1.27, 8.45, 37.95], [-1.27, 4.26, 36.59], [0.45, 8.86, 36.01], [0.44, 6.18, 35.97], [0.45, 2.66, 35.39], [-1.27, 6.61, 34.05], [-1.27, 3.07, 33.38], [0.47, 8.53, 33.45], [0.43, 5.01, 32.82], [-1.27, 8.87, 31.6], [-1.27, 5.56, 30.91], [-1.27, 2.81, 30.7], [0.5, 7.34, 30.18], [3.87, 7.78, 41.14], [-1.27, 12.16, 40.9], [2.16, 9.7, 41.48], [2.16, 5.93, 40.68], [3.87, 9.95, 39.34], [3.87, 6.51, 38.62], [-1.27, 11.9, 38.46], [2.16, 8.45, 37.95], [2.16, 4.26, 36.59], [3.87, 8.86, 36.01], [3.87, 6.18, 35.97], [-1.27, 10.77, 35.39], [2.16, 6.59, 34.06], [-2.99, 11.19, 33.44], [3.87, 8.53, 33.41], [-1.27, 13.11, 32.9], [2.12, 9.0, 31.52], [2.22, 5.54, 31.04], [-2.9, 10.85, 30.88], [3.87, 7.43, 30.32], [-2.98, 7.78, 41.14], [2.16, 12.16, 40.9], [0.44, 1.59, 41.48], [0.45, 14.04, 40.68], [-2.98, 9.95, 39.34], [-2.98, 6.51, 38.62], [2.16, 11.9, 38.46], [-4.7, 8.45, 37.95], [0.44, 12.37, 36.59], [-2.98, 8.86, 36.01], [-2.99, 6.18, 35.97], [2.16, 10.77, 35.39], [0.44, 14.7, 34.06], [0.46, 11.19, 33.44], [-3.01, 8.53, 33.45], [-2.97, 5.01, 32.82], [0.49, 0.89, 31.52], [0.38, 13.65, 31.04], [0.37, 10.85, 30.88], [-3.04, 7.34, 30.18]], "largest_force_eV_per_A": 0.024}, "notes_on_the_results": {"warnings": ["TaAs has few states at its Fermi level, which its faces, strain or doping can therefore move, and it's calculated without spin–orbit coupling."]}, "run_times": ["structure search with the learned potential PET-MAD and D3 (120 atoms): 184 s on 16 vCPUs (AMD EPYC).", "r²SCAN+rVV10 potentials and edges of a bulk crystal in our DFT code (12 atoms): 7 s on 16 vCPUs (AMD EPYC).", "HSE06 band edges of a bulk crystal in our DFT code (12 atoms): 15 s on 16 vCPUs (Intel Xeon).", "r²SCAN+rVV10 relaxation of a slab in our DFT code, 3 runs (60 to 120 atoms): 53 to 244 s each on 16 vCPUs (AMD EPYC).", "r²SCAN+rVV10 single point of a slab in our DFT code (120 atoms): 394 s on 60 vCPUs (AMD EPYC).", "r²SCAN+rVV10 single point of a slab in our DFT code, 2 runs (60 atoms): 150 to 151 s each on 16 vCPUs (AMD EPYC)."]}